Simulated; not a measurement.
{"subject": "Diffusion of the Si interstitial along the (103)[010] symmetric tilt boundary of WSi2 (C11b)", "series": ["Interstitials diffusing along the (103)[010] symmetric tilt boundary of WSi2 (C11b), in which the moving element changes", "Diffusion of the Si interstitial along grain boundaries of WSi2 (C11b), in which the boundary changes"], "method": "Plane-wave PAW r²SCAN, at a cutoff of 330 eV, with no spin–orbit coupling, zero-point energy, tunnelling or entropy. The periodic cell has 210 sites and one defect, 10.1 Å from its images. Its size is fixed, as are the atoms at its second boundary, 14.2 Å away. The perfect crystal's cell has 81 sites, and meshes that are about as dense. The perfect crystal's lowest form was also relaxed in r²SCAN in a cell of 432 sites. That changes its lowest energy by -0.65 eV in r²SCAN, -0.46 eV in PBEsol and -0.41 eV in RPBE, and the segregation energies count from there. The perfect crystal's barriers are still the smaller cell's. A learned potential proposed the defect's forms and the hops between them, some of several atoms at once, within about 4.5 Å of the boundary. An optimiser of ours then relaxed on r²SCAN's forces the forms that might be lowest, and the forms and saddles of the lowest routes, aiming at 0.03 eV/Å, on 4 k-points and with a Gaussian smearing of 0.25 eV. Those runs had no spin. Hops in which atoms pass from site to site in a ring round the cell, or that take an antisite about half its width from the rest of the defect, were left out. Each relaxed hop was traced from end to end, in steps that move no atom by more than about 1 Å, so a short one may have no points but its ends and its top. No frequencies were calculated. Each energy is a single point on 19 k-points, with a search for lower electronic states, extrapolated from a smearing of 0.15 eV. There the program solves a few k-points and interpolates to the rest, and the search's trials take a coarser mesh. The other methods are such single points on r²SCAN's deciding structures, on 19 k-points, scaled to their own volume of WSi2: PBEsol (330 eV, lengths × 0.9988) and RPBE (330 eV, lengths × 1.011). Lengths, charges and moments are r²SCAN's. A route is a chain of hops that carries the defect on without end, at least partly along the named direction, and its migration barrier is its highest point over that defect's lowest form. Forms with Si on the other element's site, beside an extra atom of that, were sought too, and a barrier counts from one if it's lowest. Hops to them weren't sought systematically, though any that turned up count, and that atom wasn't followed away. The clean boundary has the crystal's composition, and a strongly bound defect may mean that a real one doesn't. Each migration barrier counts from the lowest state in its own cell, so where the boundary binds the mover it can have a higher one than the crystal and still carry more.", "known_errors": "In random cases without a gap, a second search, twice as hard and on another potential, changed the easiest direction's value by 0.03 eV on average (2% of the mean value), and by over 0.1 eV in 4 of 32, and the other direction's by 0.02 eV on average (1% of the mean value), and by over 0.1 eV in 3 of 32. In tests, mostly of metals' grain boundaries, a new search in a cell of about twice the area changed the easiest direction's value by 0.15 eV on average (8% of the mean value), and by over 0.1 eV in 7 of 12, and the other direction's by 0.13 eV on average (6% of the mean value), and by over 0.1 eV in 3 of 11. One ordered boundary or interface at 0 K isn't a real one, which is more disordered and has many routes. In MoSi2 and WSi2 a defect's energy can converge slowly with the cell's size. So a weak binding's sign may differ at a lower coverage. ", "lab_check": "Too few measurements could be compared to pass or fail our migration barriers in conducting compounds. The mean error of r²SCAN was 1.56 eV for 3 loosely measured activation energies of guests in films of TiN (205% of their size, with all of ours too high). Such measurements disagree widely, and a film may have open gaps between its grains.", "clean_boundary": {"method": "r²SCAN", "crystal": "C11b", "disorientation_deg": 78.16, "energy_J_m2": 0.89, "excess_volume_A": 0.03, "work_of_separation_J_m2": 4.23, "roomiest_hole_radius_A": 1.75, "roomiest_hole_radius_in_the_bulk_A": 1.74, "repeat_in_coincidence_cells": 1, "found_by": "A search of 1,704 trials on interatomic potentials, ranked by the learned PET-MAD, varied the grains' slide, the boundary's number of atoms and its repeat, at the crystal's composition. r²SCAN relaxed the lowest candidates, and this is the lowest of those that ended soundly, or the simplest that ties with it."}, "doubts": ["Some of these results are doubtful; see the notes after them."], "in_the_perfect_crystal": [{"defect": "the Si interstitial", "searched": {"PET-MAD": {"starts": 91, "forms": 2, "paths": 101}, "r²SCAN": {"forms": 1, "paths": 1, "further_tops_looked_at": 4}}, "forms": [{"form": "A", "atoms_between_sites": ["Si"], "Si_atom_farthest_off_a_site": {"neighbours_A": {"Si": [2.17, 2.17, 2.17, 2.17], "W": [2.53, 2.53, 2.53, 2.53]}, "next_atom_beyond_those_A": 3.62, "Voronoi_volume_A3": 10.6, "from_the_nearest_Si_site_A": 1.74}, "host_atoms_well_off_their_sites": 1, "over_the_lowest_form_eV": {"r²SCAN": 0.0}}], "main_hops": [{"hop": 1, "between_forms": ["A", "A"], "atoms_that_move_A": [["Si", 1.36], ["Si", 1.36]], "Si_at_the_top": {"neighbours_A": {"Si": [2.22, 2.23, 2.23, 2.34], "W": [2.41, 2.41, 2.52]}, "next_atom_beyond_those_A": 3.05, "Voronoi_volume_A3": 11.7}, "top_over_its_two_ends_eV": {"r²SCAN": [0.44, 0.44]}, "top_over_the_lowest_form_eV": {"r²SCAN": 0.44}}], "lowest_route_in_any_direction": {"hops_in_a_repeat": 1, "repeat_A": 3.21, "highest_hop": 1, "migration_barrier_eV": {"r²SCAN": 0.44, "PBEsol": 0.43, "RPBE": 0.4}}}], "at_the_boundary": [{"defect": "the Si interstitial", "searched": {"PET-MAD": {"starts": 222, "forms": 8, "paths": 258}, "r²SCAN": {"forms": 5, "paths": 10, "further_tops_looked_at": 21}}, "forms": [{"form": "A", "atoms_between_sites": ["Si"], "Si_atom_farthest_off_a_site": {"height_A": 0.74, "neighbours_A": {"Si": [2.13, 2.18, 2.22, 2.22], "W": [2.51, 2.51, 2.55]}, "next_atom_beyond_those_A": 2.95, "Voronoi_volume_A3": 11.1, "from_the_nearest_Si_site_A": 1.52}, "host_atoms_well_off_their_sites": 1, "over_the_lowest_form_eV": {"r²SCAN": 0.0}}, {"form": "B", "atoms_between_sites": ["Si", "Si"], "Si_atom_farthest_off_a_site": {"height_A": 0.0, "neighbours_A": {"Si": [2.14, 2.23, 2.34], "W": [2.35, 2.36, 2.37]}, "next_atom_beyond_those_A": 2.9, "Voronoi_volume_A3": 11.8, "from_the_nearest_Si_site_A": 1.11}, "host_atoms_well_off_their_sites": 2, "over_the_lowest_form_eV": {"r²SCAN": 0.52}}, {"form": "C", "atoms_between_sites": ["Si"], "Si_atom_farthest_off_a_site": {"height_A": 1.58, "neighbours_A": {"Si": [2.17, 2.18, 2.18, 2.18], "W": [2.49, 2.54, 2.55, 2.55]}, "next_atom_beyond_those_A": 3.6, "Voronoi_volume_A3": 10.6, "from_the_nearest_Si_site_A": 1.72}, "host_atoms_well_off_their_sites": 1, "over_the_lowest_form_eV": {"r²SCAN": 0.67}}, {"form": "D", "atoms_between_sites": ["Si"], "Si_atom_farthest_off_a_site": {"height_A": 3.55, "neighbours_A": {"Si": [2.17, 2.17, 2.17, 2.18], "W": [2.5, 2.5, 2.5, 2.54]}, "next_atom_beyond_those_A": 3.61, "Voronoi_volume_A3": 10.5, "from_the_nearest_Si_site_A": 1.73}, "host_atoms_well_off_their_sites": 1, "over_the_lowest_form_eV": {"r²SCAN": 0.84}}, {"form": "E", "atoms_between_sites": ["Si"], "Si_atom_farthest_off_a_site": {"height_A": 4.56, "neighbours_A": {"Si": [2.17, 2.17, 2.19, 2.19], "W": [2.48, 2.51, 2.51, 2.53]}, "next_atom_beyond_those_A": 3.59, "Voronoi_volume_A3": 10.5, "from_the_nearest_Si_site_A": 1.72}, "host_atoms_well_off_their_sites": 1, "over_the_lowest_form_eV": {"r²SCAN": 0.93}}], "main_hops": [{"hop": 1, "between_forms": ["A", "A"], "atoms_that_move_A": [["Si", 1.48]], "Si_at_the_top": {"height_A": 0.0, "neighbours_A": {"Si": [2.14, 2.21, 2.21, 2.37, 2.37], "W": [2.43]}, "next_atom_beyond_those_A": 3.0, "Voronoi_volume_A3": 11.4, "Bader_charge_e": -0.13}, "top_over_its_two_ends_eV": {"r²SCAN": [0.47, 0.47]}, "top_over_the_lowest_form_eV": {"r²SCAN": 0.47}}, {"hop": 2, "between_forms": ["A", "A"], "atoms_that_move_A": [["Si", 1.38], ["Si", 1.38]], "Si_at_the_top": {"height_A": 0.26, "neighbours_A": {"Si": [2.17, 2.2, 2.26, 2.33, 2.56], "W": [2.43, 2.59]}, "next_atom_beyond_those_A": 2.98, "Voronoi_volume_A3": 11.9}, "top_over_its_two_ends_eV": {"r²SCAN": [0.49, 0.49]}, "top_over_the_lowest_form_eV": {"r²SCAN": 0.49}}, {"hop": 3, "between_forms": ["A", "A"], "atoms_that_move_A": [["Si", 2.27], ["Si", 2.18], ["Si", 1.86], ["Si", 1.53]], "Si_at_the_top": {"height_A": 2.43, "neighbours_A": {"Si": [2.23, 2.24, 2.24, 2.42], "W": [2.4, 2.55, 2.58]}, "next_atom_beyond_those_A": 3.01, "Voronoi_volume_A3": 12.3}, "top_over_its_two_ends_eV": {"r²SCAN": [2.02, 2.02]}, "top_over_the_lowest_form_eV": {"r²SCAN": 2.02}}], "lowest_route_along_[010]": {"hops_in_a_repeat": 2, "repeat_A": {"[010]": 3.21, "[-301]": 0.0}, "highest_hop": 2, "migration_barrier_eV": {"r²SCAN": 0.49, "PBEsol": 0.51, "RPBE": 0.52}}, "lowest_route_along_[-301]": {"hops_in_a_repeat": 2, "repeat_A": {"[010]": 1.61, "[-301]": 6.2}, "highest_hop": 3, "migration_barrier_eV": {"r²SCAN": 2.02, "PBEsol": 1.93, "RPBE": 1.79}}}], "result": {"in the perfect crystal": {"migration_barrier_eV": {"r²SCAN": 0.44, "PBEsol": 0.43, "RPBE": 0.4}}, "along [010]": {"migration_barrier_eV": {"r²SCAN": 0.49, "PBEsol": 0.51, "RPBE": 0.52}}, "along [-301]": {"migration_barrier_eV": {"r²SCAN": 2.02, "PBEsol": 1.93, "RPBE": 1.79}}, "segregation_energy_eV_negative_if_bound": {"r²SCAN": -1.06, "PBEsol": -1.19, "RPBE": -1.32}, "easiest_top_over_the_lowest_state_in_the_perfect_crystal_eV": {"r²SCAN": -0.57, "PBEsol": -0.68, "RPBE": -0.8}, "easiest_direction_less_the_perfect_crystal_eV": {"r²SCAN": 0.05, "PBEsol": 0.08, "RPBE": 0.12}, "agreement": "In PBEsol and RPBE the migration barrier is higher along the boundary. In r²SCAN the difference is within 0.05 eV of zero. They span 0.07 eV, or 58% of the largest.", "with_the_segregation_energy_counted": {"about": "That difference plus the segregation energy is the change in the activation energy of the flux that this defect carries, while it's dilute and in equilibrium with the perfect crystal. A strongly bound one soon fills its sites, and then gains less. Another defect may carry more.", "easiest_direction_less_the_perfect_crystal_eV": {"r²SCAN": -1.01, "PBEsol": -1.11, "RPBE": -1.2}, "agreement": "The methods agree on the sign. In r²SCAN, PBEsol and RPBE that flux has a lower activation energy along the boundary. They span 0.19 eV, or 16% of the largest."}, "log10_rates": {"about": "The common logarithm of (kT/h) exp(−E/kT), per second, with that migration barrier as E. The prefactor is assumed, and entropies and correlation are left out, so it may be off by a few powers of ten. It's for a defect that is already there.", "at_100_C": {"easiest direction": {"r²SCAN": 6.3, "PBEsol": 6.0, "RPBE": 5.9, "spread": 0.4}, "perfect crystal": {"r²SCAN": 6.9, "PBEsol": 7.1, "RPBE": 7.5, "spread": 0.6}}, "at_400_C": {"easiest direction": {"r²SCAN": 9.5, "PBEsol": 9.3, "RPBE": 9.3, "spread": 0.2}, "perfect crystal": {"r²SCAN": 9.9, "PBEsol": 9.9, "RPBE": 10.2, "spread": 0.3}}}}, "structures": {"of": "the Si interstitial, at the boundary, relaxed in r²SCAN", "cell_A": [[8.029, -6.1993, 0.0], [8.029, 6.1993, 0.0], [0.0, 0.0, 28.3494]], "boundary_at_z_A": 14.17, "symbols": "W W W W W Si Si Si Si Si Si Si Si Si Si W W W W W W W W W W W W W W W W W W W W W W W W W W W W W W W W W W W W W W W W W W W W W W W W W W W W W W W W W W W W W W W W W Si Si Si Si Si Si Si Si Si Si Si Si Si Si Si Si Si Si Si Si Si Si Si Si Si Si Si Si Si Si Si Si Si Si Si Si Si Si Si Si Si Si Si Si Si Si Si Si Si Si Si Si Si Si Si Si Si Si Si Si Si Si Si Si Si Si Si Si Si Si Si Si Si Si Si Si Si Si Si Si Si Si Si Si Si Si Si Si Si Si Si Si Si Si Si Si Si Si Si Si Si Si Si Si Si Si Si Si Si Si Si Si Si Si Si Si Si Si Si Si Si Si Si Si Si Si Si Si Si Si Si", "lowest_form_A": [[1.61, 2.52, 0.0], [4.82, 2.52, 0.0], [8.03, 2.52, 0.0], [11.24, 2.52, 0.0], [14.45, 2.52, 0.0], [0.0, 0.5, 0.0], [0.0, 4.56, 0.0], [3.21, 0.5, 0.0], [3.21, 4.56, 0.0], [6.42, 0.5, 0.0], [6.42, 4.56, 0.0], [9.64, 0.5, 0.0], [9.64, 4.56, 0.0], [12.85, 0.5, 0.0], [12.85, 4.56, 0.0], [1.61, 0.04, 2.02], [0.0, 3.76, 4.02], [0.0, 1.27, 6.03], [1.61, 4.99, 8.04], [1.65, 2.51, 10.01], [0.0, 6.2, 12.1], [0.0, 3.67, 14.14], [0.0, 6.16, 16.26], [1.61, 2.46, 18.29], [1.6, 4.95, 20.3], [0.0, 1.24, 22.32], [0.0, 3.74, 24.32], [1.6, 0.03, 26.32], [4.82, 0.04, 2.02], [3.21, 3.76, 4.02], [3.22, 1.27, 6.03], [4.82, 4.98, 8.04], [4.82, 2.49, 10.07], [3.2, 6.2, 12.06], [3.23, 3.7, 14.18], [3.2, 6.16, 16.29], [4.83, 2.46, 18.29], [4.81, 4.95, 20.31], [3.21, 1.24, 22.32], [3.21, 3.74, 24.33], [4.82, 0.03, 26.32], [8.03, 0.04, 2.03], [6.42, 3.76, 4.02], [6.43, 1.27, 6.04], [8.03, 4.99, 8.04], [8.03, 2.5, 10.09], [6.37, 6.21, 11.99], [6.41, 3.68, 14.19], [6.4, 6.17, 16.37], [8.03, 2.44, 18.28], [8.03, 4.95, 20.32], [6.42, 1.24, 22.32], [6.42, 3.74, 24.33], [8.03, 0.03, 26.32], [11.24, 0.04, 2.02], [9.63, 3.76, 4.02], [9.63, 1.27, 6.04], [11.24, 4.98, 8.04], [11.23, 2.49, 10.07], [9.68, 6.21, 11.99], [9.65, 3.68, 14.19], [9.66, 6.17, 16.37], [11.23, 2.46, 18.29], [11.25, 4.95, 20.31], [9.63, 1.24, 22.32], [9.64, 3.74, 24.33], [11.24, 0.03, 26.32], [14.45, 0.04, 2.02], [12.85, 3.76, 4.02], [12.84, 1.27, 6.03], [14.45, 4.99, 8.04], [14.41, 2.51, 10.01], [12.85, 6.2, 12.06], [12.83, 3.7, 14.18], [12.86, 6.16, 16.29], [14.45, 2.46, 18.29], [14.46, 4.95, 20.3], [12.84, 1.24, 22.32], [12.85, 3.74, 24.33], [14.45, 0.03, 26.32], [1.61, 4.18, 2.01], [0.0, 2.1, 2.02], [1.6, 5.81, 4.02], [1.61, 1.7, 4.03], [1.61, 3.33, 6.02], [0.0, 5.41, 6.05], [1.61, 0.84, 8.03], [0.0, 2.93, 8.03], [0.0, 4.6, 10.03], [0.0, 0.42, 10.06], [1.69, 4.19, 12.14], [0.0, 1.23, 13.44], [1.59, 5.72, 14.18], [2.0, 1.55, 14.34], [-0.0, 2.01, 16.28], [1.6, 4.1, 16.22], [0.0, 0.38, 18.31], [-0.0, 4.51, 18.27], [0.0, 2.89, 20.29], [1.61, 0.81, 20.32], [0.0, 5.38, 22.3], [1.61, 3.3, 22.32], [1.61, 1.68, 24.31], [1.6, 5.79, 24.33], [0.0, 2.09, 26.33], [1.61, 4.17, 26.34], [4.82, 4.18, 2.01], [3.21, 2.1, 2.02], [4.82, 5.81, 4.02], [4.82, 1.7, 4.03], [4.82, 3.33, 6.02], [3.21, 5.41, 6.04], [4.82, 0.84, 8.04], [3.24, 2.93, 8.03], [3.22, 4.56, 10.06], [3.22, 0.43, 10.05], [4.84, 4.15, 12.12], [3.23, 2.06, 12.07], [4.79, 5.73, 14.17], [4.79, 1.58, 14.18], [3.26, 2.04, 16.35], [4.82, 4.12, 16.24], [3.23, 0.39, 18.31], [3.2, 4.51, 18.29], [3.21, 2.89, 20.29], [4.83, 0.81, 20.31], [3.21, 5.38, 22.3], [4.82, 3.3, 22.32], [4.82, 1.68, 24.32], [4.82, 5.8, 24.33], [3.21, 2.09, 26.33], [4.82, 4.17, 26.34], [8.03, 4.18, 2.01], [6.42, 2.1, 2.02], [8.03, 5.81, 4.02], [8.03, 1.7, 4.04], [8.03, 3.33, 6.03], [6.42, 5.41, 6.04], [8.03, 0.85, 8.05], [6.43, 2.92, 8.07], [6.42, 4.55, 10.06], [6.42, 0.44, 10.08], [8.03, 4.17, 12.15], [6.42, 2.05, 12.13], [8.03, 5.52, 14.49], [8.03, 1.62, 14.18], [6.42, 2.01, 16.23], [8.03, 4.06, 16.34], [6.43, 0.39, 18.27], [6.41, 4.51, 18.32], [6.43, 2.89, 20.3], [8.03, 0.8, 20.3], [6.42, 5.38, 22.31], [8.03, 3.3, 22.33], [8.03, 1.68, 24.32], [8.03, 5.8, 24.33], [6.42, 2.09, 26.33], [8.03, 4.17, 26.34], [11.24, 4.18, 2.01], [9.64, 2.1, 2.02], [11.24, 5.81, 4.02], [11.24, 1.7, 4.03], [11.23, 3.33, 6.02], [9.63, 5.41, 6.04], [11.24, 0.84, 8.04], [9.63, 2.92, 8.07], [9.64, 4.55, 10.06], [9.64, 0.44, 10.08], [11.22, 4.15, 12.12], [9.63, 2.05, 12.13], [11.27, 5.73, 14.17], [11.27, 1.58, 14.18], [9.64, 2.01, 16.23], [11.23, 4.12, 16.24], [9.63, 0.39, 18.27], [9.64, 4.51, 18.32], [9.63, 2.89, 20.3], [11.23, 0.81, 20.31], [9.64, 5.38, 22.31], [11.24, 3.3, 22.32], [11.24, 1.68, 24.32], [11.24, 5.8, 24.33], [9.64, 2.09, 26.33], [11.24, 4.17, 26.34], [14.45, 4.18, 2.01], [12.85, 2.1, 2.02], [14.45, 5.81, 4.02], [14.45, 1.7, 4.03], [14.45, 3.33, 6.02], [12.85, 5.41, 6.04], [14.45, 0.84, 8.03], [12.82, 2.93, 8.03], [12.84, 4.56, 10.06], [12.84, 0.43, 10.05], [14.37, 4.19, 12.14], [12.83, 2.06, 12.07], [14.46, 5.72, 14.18], [14.06, 1.55, 14.34], [12.8, 2.04, 16.35], [14.45, 4.1, 16.22], [12.83, 0.39, 18.31], [12.85, 4.51, 18.29], [12.84, 2.89, 20.29], [14.45, 0.81, 20.32], [12.85, 5.38, 22.3], [14.45, 3.3, 22.32], [14.45, 1.68, 24.31], [14.45, 5.79, 24.33], [12.85, 2.09, 26.33], [14.45, 4.17, 26.34], [0.0, 2.49, 11.72]], "top_of_the_easiest_route_A": [[1.61, 2.52, 0.0], [4.82, 2.52, 0.0], [8.03, 2.52, 0.0], [11.24, 2.52, 0.0], [14.45, 2.52, 0.0], [0.0, 0.5, 0.0], [0.0, 4.56, 0.0], [3.21, 0.5, 0.0], [3.21, 4.56, 0.0], [6.42, 0.5, 0.0], [6.42, 4.56, 0.0], [9.64, 0.5, 0.0], [9.64, 4.56, 0.0], [12.85, 0.5, 0.0], [12.85, 4.56, 0.0], [1.61, 0.03, 2.02], [0.0, 3.75, 4.03], [0.0, 1.26, 6.04], [1.61, 4.97, 8.05], [1.62, 2.48, 10.05], [0.0, 6.19, 12.08], [-0.03, 3.74, 14.17], [0.0, 6.19, 16.26], [1.59, 2.48, 18.3], [1.6, 4.97, 20.3], [-0.0, 1.26, 22.32], [-0.0, 3.75, 24.32], [1.6, 0.03, 26.32], [4.82, 0.03, 2.02], [3.21, 3.75, 4.03], [3.22, 1.26, 6.04], [4.82, 4.96, 8.05], [4.83, 2.48, 10.06], [3.21, 6.19, 12.09], [3.24, 3.74, 14.18], [3.21, 6.19, 16.27], [4.84, 2.48, 18.31], [4.81, 4.97, 20.31], [3.21, 1.26, 22.31], [3.21, 3.75, 24.32], [4.81, 0.03, 26.32], [8.03, 0.03, 2.03], [6.42, 3.75, 4.02], [6.43, 1.26, 6.04], [8.03, 4.97, 8.04], [8.04, 2.48, 10.08], [6.41, 6.19, 12.02], [6.41, 3.66, 14.18], [6.4, 6.18, 16.34], [8.03, 2.47, 18.28], [8.03, 4.97, 20.31], [6.42, 1.26, 22.32], [6.42, 3.75, 24.33], [8.03, 0.03, 26.32], [11.24, 0.03, 2.03], [9.64, 3.75, 4.02], [9.64, 1.26, 6.04], [11.24, 4.97, 8.04], [11.24, 2.47, 10.07], [9.65, 6.21, 12.01], [9.64, 3.68, 14.18], [9.62, 6.21, 16.34], [11.23, 2.48, 18.27], [11.24, 4.97, 20.31], [9.63, 1.26, 22.31], [9.63, 3.75, 24.33], [11.24, 0.03, 26.32], [14.45, 0.03, 2.02], [12.85, 3.75, 4.02], [12.84, 1.25, 6.04], [14.46, 4.97, 8.04], [14.43, 2.48, 10.04], [12.86, 6.18, 12.01], [12.86, 3.66, 14.17], [12.86, 6.19, 16.33], [14.44, 2.48, 18.29], [14.45, 4.96, 20.3], [12.84, 1.26, 22.31], [12.84, 3.75, 24.33], [14.45, 0.03, 26.32], [1.61, 4.18, 2.01], [0.0, 2.09, 2.02], [1.61, 5.8, 4.03], [1.61, 1.69, 4.04], [1.61, 3.32, 6.03], [0.0, 5.4, 6.05], [1.61, 0.83, 8.03], [-0.0, 2.91, 8.05], [0.01, 4.55, 10.06], [0.0, 0.38, 10.05], [1.62, 4.13, 12.15], [0.54, 1.38, 13.92], [1.6, 5.73, 14.18], [2.68, 1.39, 14.43], [-0.02, 2.06, 16.32], [1.59, 4.13, 16.2], [-0.01, 0.4, 18.3], [-0.0, 4.54, 18.28], [-0.01, 2.91, 20.3], [1.6, 0.83, 20.32], [-0.0, 5.4, 22.3], [1.6, 3.32, 22.32], [1.6, 1.69, 24.31], [1.6, 5.8, 24.32], [-0.0, 2.09, 26.33], [1.6, 4.18, 26.34], [4.82, 4.17, 2.01], [3.21, 2.09, 2.02], [4.82, 5.8, 4.02], [4.82, 1.69, 4.04], [4.82, 3.32, 6.03], [3.21, 5.4, 6.05], [4.82, 0.83, 8.04], [3.22, 2.91, 8.05], [3.21, 4.54, 10.07], [3.22, 0.4, 10.05], [4.83, 4.14, 12.12], [3.23, 2.06, 12.03], [4.81, 5.73, 14.18], [4.98, 1.54, 14.13], [3.25, 2.15, 16.48], [4.83, 4.14, 16.24], [3.21, 0.38, 18.3], [3.2, 4.55, 18.29], [3.21, 2.91, 20.3], [4.82, 0.82, 20.31], [3.21, 5.4, 22.3], [4.82, 3.32, 22.32], [4.82, 1.69, 24.31], [4.82, 5.8, 24.32], [3.21, 2.09, 26.33], [4.82, 4.18, 26.34], [8.03, 4.17, 2.01], [6.42, 2.09, 2.02], [8.03, 5.8, 4.02], [8.03, 1.69, 4.04], [8.03, 3.32, 6.03], [6.42, 5.4, 6.05], [8.04, 0.83, 8.05], [6.43, 2.91, 8.06], [6.42, 4.53, 10.06], [6.44, 0.41, 10.06], [8.04, 4.15, 12.11], [6.44, 2.04, 12.08], [7.94, 5.54, 14.28], [8.02, 1.6, 14.17], [6.43, 2.03, 16.26], [8.04, 4.12, 16.28], [6.43, 0.4, 18.27], [6.42, 4.53, 18.3], [6.44, 2.91, 20.3], [8.03, 0.82, 20.3], [6.42, 5.4, 22.3], [8.03, 3.32, 22.32], [8.03, 1.69, 24.31], [8.03, 5.8, 24.33], [6.42, 2.09, 26.33], [8.03, 4.18, 26.34], [11.24, 4.17, 2.01], [9.64, 2.09, 2.02], [11.24, 5.8, 4.02], [11.24, 1.69, 4.04], [11.24, 3.32, 6.03], [9.64, 5.4, 6.04], [11.24, 0.82, 8.05], [9.64, 2.9, 8.06], [9.64, 4.53, 10.06], [9.64, 0.41, 10.09], [11.23, 4.12, 12.07], [9.63, 2.03, 12.13], [11.33, 5.54, 14.07], [11.25, 1.6, 14.18], [9.64, 2.03, 16.22], [11.23, 4.15, 16.24], [9.63, 0.41, 18.26], [9.63, 4.53, 18.29], [9.63, 2.9, 20.28], [11.23, 0.83, 20.3], [9.63, 5.4, 22.31], [11.24, 3.32, 22.32], [11.24, 1.69, 24.31], [11.24, 5.8, 24.33], [9.63, 2.09, 26.33], [11.24, 4.18, 26.34], [14.45, 4.18, 2.01], [12.85, 2.09, 2.02], [14.46, 5.8, 4.02], [14.45, 1.69, 4.04], [14.45, 3.32, 6.03], [12.85, 5.4, 6.04], [14.45, 0.82, 8.04], [12.83, 2.91, 8.05], [12.85, 4.53, 10.05], [12.84, 0.4, 10.07], [14.44, 4.14, 12.12], [12.84, 2.03, 12.1], [14.46, 5.73, 14.18], [14.28, 1.54, 14.22], [12.83, 2.04, 16.27], [14.44, 4.14, 16.23], [12.83, 0.41, 18.28], [12.85, 4.53, 18.28], [12.84, 2.91, 20.29], [14.45, 0.83, 20.31], [12.85, 5.4, 22.3], [14.45, 3.32, 22.32], [14.45, 1.69, 24.31], [14.45, 5.8, 24.33], [12.84, 2.09, 26.33], [14.45, 4.18, 26.34], [-0.04, 2.15, 11.87]]}, "notes_on_the_results": {"doubts": ["For the Si interstitial, at the boundary: its highest hop along [-301] moves 4 atoms at once, by 7.8 Å in all, in a cell only 10.1 Å wide, so its barrier may depend on that width."]}, "run_times": ["search for forms and paths on the learned potential PET-MAD, 2 runs (211 atoms): 37 to 4,582 s each on 16 vCPUs (AMD EPYC, Intel Xeon).", "r²SCAN relaxations of forms, paths and saddles in the DFT code, 27 runs (82 to 211 atoms): 151 to 5,171 s each on 8 vCPUs (AMD EPYC, Intel Xeon).", "search for forms and paths on the learned potential PET-MAD, 12 runs (82 to 211 atoms): 2 to 4,035 s each on 8 vCPUs (AMD EPYC, Intel Xeon).", "r²SCAN relaxations of forms, paths and saddles in the DFT code, 2 runs (211 atoms): 13 to 26 s each on one H100.", "force constants on the learned potential PET-MAD, from which DFT's optimiser starts (211 atoms): 72 s on 8 vCPUs (Intel Xeon).", "r²SCAN single point, with a search for lower electronic states, in the DFT code, 8 runs (210 to 211 atoms): 476 to 1,834 s each on 16 vCPUs (AMD EPYC, Intel Xeon).", "r²SCAN single point, with a search for lower electronic states, in the DFT code, 3 runs (211 to 433 atoms): 34 to 51 s each on one H100.", "PBEsol stresses of the perfect crystal, for its lattice, in the DFT code (3 atoms): 22 s on 16 vCPUs (AMD EPYC).", "PBEsol single point, with a search for lower electronic states, in the DFT code, 6 runs (211 to 433 atoms): 19 to 39 s each on one H100.", "RPBE stresses of the perfect crystal, for its lattice, in the DFT code (3 atoms): 25 s on 16 vCPUs (AMD EPYC).", "RPBE single point, with a search for lower electronic states, in the DFT code, 6 runs (211 to 433 atoms): 20 to 35 s each on one H100.", "PBEsol single point, with a search for lower electronic states, in the DFT code (210 atoms): 320 s on 16 vCPUs (AMD EPYC).", "RPBE single point, with a search for lower electronic states, in the DFT code (210 atoms): 329 s on 16 vCPUs (AMD EPYC).", "r²SCAN single point, with a search for lower electronic states, in the DFT code, 4 runs (81 to 82 atoms): 164 to 276 s each on 8 vCPUs (AMD EPYC).", "PBEsol single point, with a search for lower electronic states, in the DFT code, 4 runs (81 to 82 atoms): 87 to 134 s each on 8 vCPUs (AMD EPYC, Intel Xeon).", "RPBE single point, with a search for lower electronic states, in the DFT code, 4 runs (81 to 82 atoms): 87 to 156 s each on 8 vCPUs (AMD EPYC).", "r²SCAN relaxation (82 atoms): 42 s on 8 vCPUs (AMD EPYC).", "r²SCAN relaxation (433 atoms): 20 s on one H100."]}